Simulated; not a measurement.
{"formula": "AcAl2", "space_group": "P6/mmm", "property": "plasma frequency and Fermi velocity", "method": {"name": "r²SCAN", "program": "The DFT code and BoltzTraP2 26.3.1", "known_error": "In our tests on 28 metals, its plasma frequencies missed the measured ones by 13% in the median and were mostly too high, most of all in the magnets Fe and FeSn, at 1.7 and 2.6 times the measured."}, "notes": ["BoltzTraP2 interpolated the bands from 216 irreducible k-points. The sums over the Fermi surface are at 300 K, without spin–orbit coupling. The plasma frequency is Drude's, unscreened. All electrons are taken to have one mean free path λ, which isn't calculated. Correlations that make electrons heavier are left out."], "structure": {"cell": {"a": 4.525, "c": 4.754}, "sites": [["Ac", "1a", 0, 0, 0], ["Al", "2d", "1/3", "2/3", 0.5]], "relaxed_in": "r²SCAN", "starting_structure": "a guess, made by putting other elements into another crystal's structure, and relaxing or resizing it with learned potentials"}, "values": {"plasma_frequency_eV": 3.78, "rms_fermi_velocity_1e5_m_per_s": 5.35, "resistivity_times_mean_free_path_1e-16_ohm_m2": 19.3, "lowest_plasma_frequency_eV": 3.3, "highest_plasma_frequency_eV": 4.0, "resistivity_times_mean_free_path_along_best_axis_1e-16_ohm_m2": 17.3, "resistivity_times_mean_free_path_along_worst_axis_1e-16_ohm_m2": 24.9}, "ground_state": {"method": "r²SCAN", "program": "dft", "energy_above_hull_meV_per_atom": 0, "magnetic_order": "none"}, "notes_on_the_results": {"notes": ["The plasma frequency is 4.00 eV in the ab plane and 3.30 along c, with a root mean square of 3.78. On their own k-mesh, these sums have 0.54 states per eV and atom at the Fermi level.", "The resistivity times λ is 17.3 × 10⁻¹⁶ Ω m² in the ab plane and 24.9 along c, with a harmonic mean of 19.3."]}, "run_times": {"this_property": ["r²SCAN single point with band energies, 3 runs (3 atoms, 648 k-points): from 4 s (bands at 84 k-points) to 6 s (bands at 320 k-points) on 4 vCPUs, summing to 15 s.", "BoltzTraP2, band interpolation and Boltzmann transport, 2 runs (3 atoms, 3 bands): 4 s (84 irreducible k-points) and 5 s (216 irreducible k-points) on 4 vCPUs (AMD EPYC).", "Together these used 96 vCPU-seconds."]}}